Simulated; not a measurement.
{"series": "Thermal ALD on Mo₃Si(110) with SiH3Cl", "what_changes": "the metal's precursor", "about": "These values are gathered from the members' own records, and the series may have further members that aren't given here. A pair of members is compared in the methods that have both. The methods disagree on it if two put it in opposite orders, each by more than any stated margin, and it's otherwise too close to tell if one is within that margin. Signs are counted likewise. A percentage is null where the mean size is within the margin. Agreement between methods doesn't show that they're right.", "quantities": [{"quantity": "the lowest temperature at which the precursor by itself goes on depositing its metal, or a carbide, nitride, oxide or phosphide of it, in K", "methods_and_checks": ["Our own mean-field simulations of thermal ALD on one face of the film, every 25 °C from 50 to 650 °C, with rate constants from plane-wave DFT: rev-vdW-DF2's structures and vibrations, and each functional's single points. Doses are 10 Pa of the precursor for 2 s and 100 Pa of each co-reactant for 10 s. optB88-vdW is close kin to rev-vdW-DF2, and RPBE has no dispersion, which can give a molecule a false barrier to landing. The model has only the film's own surface and buries free carbon only where a quantity says so, so it can miss the decomposition that ends a real window. It assumes that by-products never return, so that an uphill cycle can run, that a dose of Si or B limits itself, and that just one layer of a compound film can react in a cycle, and mixes freely. It also assumes that H and a co-reactant's own species don't crowd the precursor's, though in DFT's layers they do. Many windows rest on that, so a note gives rev-vdW-DF2's value with shared crowding where it differs. Each cycle has its own list of steps, whose choice can change a carbon-bearing precursor's growth hundreds of times, and decide whether there is any. A full layer can jam, since a step's products need their whole size in it, which can give a false lack of growth. Growth can be very sensitive to those sizes: making one residue 7% smaller cut one cycle's a hundredfold, and giving fragments that differ only in H their own sizes, in place of one, moved some onsets by over 200 K, in several functionals alike. Growth counts as the film's where it's near its composition, the precursor doesn't go on depositing with its residues, and no one foreign solid stays favoured, with over one atom a nm² of its foreign elements on the face, through all the doses (in unlimited growth, the precursor's) of the last cycle, or of most of the last ones where they swing. One usually is after some dose, so a real film may be impure. Growth doesn't count as self-limited where a longer dose of the precursor, or of a co-reactant with Al or Zn, was found to raise the deposit steeply, to several layers. All four functionals put every checked deposition from a halide, a carbonyl or RuO4 too far uphill, by about half of its enthalpy's mean size, so a lack of growth, or etching, may be false even where they agree. This model missed our pass mark against published processes (70% of each outcome right, and temperatures within 50 K, better than guessing their median and 75% in order). So did an earlier version, whose cases guided its changes. It ran at its own doses, on flat faces, and is fitted to no case, but wasn't built blind to any. Growth counted, self-limited or not, at any temperature that the paper tried, unless one foreign solid stayed favoured. The figures are rev-vdW-DF2's. Its new cases are too few for a pass. Of 6 processes that grew the metal, it grew it in 3, but all of those are just old cases with one more dose. In 6 that grew an oxide or a nitride, it grew no metal, but nothing else either. For 7 precursors, its temperatures of decomposition were a mean 219 K from the published ones (42% of the absolute temperature; +162 K with its sign), or 120 K (23%; +40 K) if their carbon can become graphite, against 85 K for guessing their median. Many of the published ones are only upper bounds, and one is disputed. On the old cases, which are no test of the changes, it grew the metal in 19 of the 24 that did (RPBE in 4, and rev-vdW-DF2 in 2 if every adsorbate crowds every other), and wrongly in 3 of the 11 that didn't. It was off by 78 K (16%; +58 K) in 18 lowest reported temperatures of growth, against 47 K for guessing, and by 267 K (50%; +255 K) in 8 of decomposition, or 126 K (24%; +37 K) with graphite, against 86 K. Temperatures outside 50 to 650 °C count as those ends, and without graphite 9 of the 15 precursors didn't decompose below 650 °C. Most of the processes that grew the metal burn the ligands of Ru, Rh or Ir, and none confirms the model's growth from a chloride, or of a silicide or an aluminide. The model also missed our pass mark on published processes for Co, Cu, Ni, Pt, W and four nitrides, with no silicide or aluminide among them. They were listed beforehand, but the model was then changed after runs on closely related cycles, and a few weren't calculated. In rev-vdW-DF2 it grew the metal in 13 of 15 that did (7 if every adsorbate crowds every other, and 4 in RPBE), though two of those were only a Cu precursor's own decomposition. The count stayed at 13 until more of nitrogen's steps were added, which made it 14, but that came after these results had been seen, so the gain is no test. It grew the metal in just 2 of 12 more that had been set aside as poorer tests. It grew a conducting nitride in 2 of 10 that did, and only from 450 °C. Of 28 that gave an oxide, another nitride or nothing, it wrongly grew the conductor in 11 (4 with that crowding), and nothing in 14. With O₂ or O₃ as the only co-reactant, all 12 processes of Co, Cu, Ni and W really gave oxides, but it gave the metal in 7. It was off by a mean 122 K (23% of the absolute temperature; +89 K with its sign) in 11 lowest reported temperatures of growth, most of all on the nitrides, against 79 K for guessing their median. In 11 temperatures of decomposition, many only bounds and none on Cu or Ni, it was off by 264 K (51%; +264 K), or 135 K (26%; +84 K) with graphite, against 66 K. Those figures count as 650 °C the 2 that didn't grow below that, and the 7 that didn't decompose (1 with graphite)."], "members": [{"member": "Mo((CH3)3CN)2(N(CH3)2)2", "note": "No temperature can be given in RPBE. With shared crowding, 523 K. Any metal from the precursor by itself grows at this compound face's rates, though it would soon cover the face, so such growth may be false. The precursor's carbon has no sink in the model's main runs, so any that stays shuts the face, and limits the growth by assumption. A lack of deposition by the precursor alone, or a window's upper end, is therefore no sign that it's stable. In the other limit, if its carbon can also become graphite with no barrier, which may be too easy, the precursor alone first goes on depositing at 250 °C in rev-vdW-DF2. Only bare C atoms and chains become graphite, so any other fragments can jam the face, and delay that by over 100 K. Near or below the simulated amounts of N*, DFT's layers rebuild the face or react, so their saturation is unsure, and a real face may go on reacting.", "rev-vdW-DF2": 548.0, "r²SCAN+rVV10": 623.0, "optB88-vdW": 573.0}, {"member": "Mo(C6H6)2", "note": "No temperature can be given in rev-vdW-DF2, r²SCAN+rVV10, optB88-vdW and RPBE. The precursor's carbon has no sink in the model's main runs, so any that stays shuts the face, and limits the growth by assumption. A lack of deposition by the precursor alone, or a window's upper end, is therefore no sign that it's stable. In the other limit, if its carbon can also become graphite with no barrier, which may be too easy, the precursor alone first goes on depositing at 300 °C in rev-vdW-DF2. Only bare C atoms and chains become graphite, so any other fragments can jam the face, and delay that by over 100 K."}, {"member": "Mo(CO)6", "note": "No temperature can be given in rev-vdW-DF2, r²SCAN+rVV10 and RPBE. Any metal from the precursor by itself grows at this compound face's rates, though it would soon cover the face, so such growth may be false. The precursor's carbon has no sink in the model's main runs, so any that stays shuts the face, and limits the growth by assumption. A lack of deposition by the precursor alone, or a window's upper end, is therefore no sign that it's stable. In the other limit, if its carbon can also become graphite with no barrier, which may be too easy, the precursor alone still stops up to 650 °C in rev-vdW-DF2. Other residues, or fragments that don't reach bare C, can still shut the face, so that is no sign of stability either.", "optB88-vdW": 873.0}, {"member": "Mo(N(CH3)2)4", "note": "No temperature can be given in RPBE. Any metal from the precursor by itself grows at this compound face's rates, though it would soon cover the face, so such growth may be false. The precursor's carbon has no sink in the model's main runs, so any that stays shuts the face, and limits the growth by assumption. A lack of deposition by the precursor alone, or a window's upper end, is therefore no sign that it's stable. In the other limit, if its carbon can also become graphite with no barrier, which may be too easy, the precursor alone first goes on depositing at 100 °C in rev-vdW-DF2. Only bare C atoms and chains become graphite, so any other fragments can jam the face, and delay that by over 100 K.", "rev-vdW-DF2": 398.0, "r²SCAN+rVV10": 473.0, "optB88-vdW": 448.0}, {"member": "Mo(PF3)6", "note": "None up to 923 K in rev-vdW-DF2, r²SCAN+rVV10, optB88-vdW and RPBE."}, {"member": "MoBr4", "note": "None up to 923 K in r²SCAN+rVV10 and RPBE. Any metal from the precursor by itself grows at this compound face's rates, though it would soon cover the face, so such growth may be false. MoBr3 leaves as fast as its vapour pressure in the model allows at 400 °C in r²SCAN+rVV10. That rate is an upper bound, and the pressure can be several powers of ten off, so any etching, onset or end of growth there is unsure.", "rev-vdW-DF2": 648.0, "optB88-vdW": 698.0}, {"member": "MoCl4", "note": "None up to 923 K in rev-vdW-DF2, r²SCAN+rVV10, optB88-vdW and RPBE."}, {"member": "MoCl5", "note": "None up to 923 K in rev-vdW-DF2, r²SCAN+rVV10, optB88-vdW and RPBE."}, {"member": "MoF5", "note": "None up to 923 K in rev-vdW-DF2, r²SCAN+rVV10, optB88-vdW and RPBE. MoF4 leaves as fast as its vapour pressure in the model allows at 100 °C in rev-vdW-DF2; 150 °C in optB88-vdW. That rate is an upper bound, and the pressure can be several powers of ten off, so any etching, onset or end of growth there is unsure. Near or below the simulated amounts of F*, DFT's layers rebuild the face or react, so their saturation is unsure, and a real face may go on reacting."}, {"member": "MoF6", "note": "None up to 923 K in rev-vdW-DF2, r²SCAN+rVV10, optB88-vdW and RPBE. Near or below the simulated amounts of F*, DFT's layers rebuild the face or react, so their saturation is unsure, and a real face may go on reacting."}, {"member": "MoH2Cp2", "note": "No temperature can be given in rev-vdW-DF2, r²SCAN+rVV10 and RPBE. With shared crowding, 773 K. Any metal from the precursor by itself grows at this compound face's rates, though it would soon cover the face, so such growth may be false. The precursor's carbon has no sink in the model's main runs, so any that stays shuts the face, and limits the growth by assumption. A lack of deposition by the precursor alone, or a window's upper end, is therefore no sign that it's stable. In the other limit, if its carbon can also become graphite with no barrier, which may be too easy, the precursor alone first goes on depositing at 500 °C in rev-vdW-DF2. Only bare C atoms and chains become graphite, so any other fragments can jam the face, and delay that by over 100 K.", "optB88-vdW": 873.0}, {"member": "MoI4", "note": "Any metal from the precursor by itself grows at this compound face's rates, though it would soon cover the face, so such growth may be false. MoI3 leaves as fast as its vapour pressure in the model allows at 425 to 450 °C in r²SCAN+rVV10. That rate is an upper bound, and the pressure can be several powers of ten off, so any etching, onset or end of growth there is unsure. In rev-vdW-DF2 MoI4's dose is over 10,000 times its vapour pressure at 50 to 75 °C, so it would probably just condense there. The model doesn't let it, so any growth there may be false.", "rev-vdW-DF2": 423.0, "r²SCAN+rVV10": 498.0, "optB88-vdW": 448.0, "RPBE": 398.0}, {"member": "MoO2Br2", "note": "None up to 923 K in rev-vdW-DF2, r²SCAN+rVV10, optB88-vdW and RPBE. SiO leaves as fast as its vapour pressure in the model allows at 550 °C in rev-vdW-DF2; 425 °C in RPBE. That rate is an upper bound, and the pressure can be several powers of ten off, so any etching, onset or end of growth there is unsure. Near or below the simulated amounts of O*, DFT's layers rebuild the face or react, so their saturation is unsure, and a real face may go on reacting."}, {"member": "MoO2Cl2", "note": "None up to 923 K in rev-vdW-DF2, r²SCAN+rVV10, optB88-vdW and RPBE. SiO leaves as fast as its vapour pressure in the model allows at 550 °C in rev-vdW-DF2; 425 °C in RPBE. That rate is an upper bound, and the pressure can be several powers of ten off, so any etching, onset or end of growth there is unsure. Near or below the simulated amounts of O*, DFT's layers rebuild the face or react, so their saturation is unsure, and a real face may go on reacting."}, {"member": "MoOCl4", "note": "None up to 923 K in rev-vdW-DF2, r²SCAN+rVV10, optB88-vdW and RPBE. Near or below the simulated amounts of O*, DFT's layers rebuild the face or react, so their saturation is unsure, and a real face may go on reacting."}], "agreement": {"margin": 25.0, "all methods but RPBE": {"on_each_member's_sign": {"agree": 4, "disagree": 0}, "on_each_pair's_order": {"agree": 5, "disagree": 0, "too_close_to_tell": 1}}, "all methods": {"on_each_member's_sign": {"agree": 4, "disagree": 0}, "on_each_pair's_order": {"agree": 5, "disagree": 0, "too_close_to_tell": 1}}, "rev-vdW-DF2 against optB88-vdW": {"on_each_member's_sign": {"agree": 4, "disagree": 0}, "on_each_pair's_order": {"agree": 5, "disagree": 0, "too_close_to_tell": 1}, "mean_difference": -37.5, "mean_absolute_difference_as_percent_of_the_mean_size": 6.9, "mean_absolute_difference_in_changes_between_members_as_percent_of_their_mean_size": 11.4}, "r²SCAN+rVV10 against optB88-vdW": {"on_each_member's_sign": {"agree": 3, "disagree": 0}, "on_each_pair's_order": {"agree": 2, "disagree": 0, "too_close_to_tell": 1}, "mean_difference": 41.7, "mean_absolute_difference_as_percent_of_the_mean_size": 8.5, "mean_absolute_difference_in_changes_between_members_as_percent_of_their_mean_size": 20.0}}}, {"quantity": "the lowest temperature at which one dose of the precursor by itself leaves a C atom a nm² in broken ligands, in K", "methods_and_checks": ["Our own mean-field simulations of thermal ALD on one face of the film, every 25 °C from 50 to 650 °C, with rate constants from plane-wave DFT: rev-vdW-DF2's structures and vibrations, and each functional's single points. Doses are 10 Pa of the precursor for 2 s and 100 Pa of each co-reactant for 10 s. optB88-vdW is close kin to rev-vdW-DF2, and RPBE has no dispersion, which can give a molecule a false barrier to landing. The model has only the film's own surface and buries free carbon only where a quantity says so, so it can miss the decomposition that ends a real window. It assumes that by-products never return, so that an uphill cycle can run, that a dose of Si or B limits itself, and that just one layer of a compound film can react in a cycle, and mixes freely. It also assumes that H and a co-reactant's own species don't crowd the precursor's, though in DFT's layers they do. Many windows rest on that, so a note gives rev-vdW-DF2's value with shared crowding where it differs. Each cycle has its own list of steps, whose choice can change a carbon-bearing precursor's growth hundreds of times, and decide whether there is any. A full layer can jam, since a step's products need their whole size in it, which can give a false lack of growth. Growth can be very sensitive to those sizes: making one residue 7% smaller cut one cycle's a hundredfold, and giving fragments that differ only in H their own sizes, in place of one, moved some onsets by over 200 K, in several functionals alike. Growth counts as the film's where it's near its composition, the precursor doesn't go on depositing with its residues, and no one foreign solid stays favoured, with over one atom a nm² of its foreign elements on the face, through all the doses (in unlimited growth, the precursor's) of the last cycle, or of most of the last ones where they swing. One usually is after some dose, so a real film may be impure. Growth doesn't count as self-limited where a longer dose of the precursor, or of a co-reactant with Al or Zn, was found to raise the deposit steeply, to several layers. All four functionals put every checked deposition from a halide, a carbonyl or RuO4 too far uphill, by about half of its enthalpy's mean size, so a lack of growth, or etching, may be false even where they agree. This model missed our pass mark against published processes (70% of each outcome right, and temperatures within 50 K, better than guessing their median and 75% in order). So did an earlier version, whose cases guided its changes. It ran at its own doses, on flat faces, and is fitted to no case, but wasn't built blind to any. Growth counted, self-limited or not, at any temperature that the paper tried, unless one foreign solid stayed favoured. The figures are rev-vdW-DF2's. Its new cases are too few for a pass. Of 6 processes that grew the metal, it grew it in 3, but all of those are just old cases with one more dose. In 6 that grew an oxide or a nitride, it grew no metal, but nothing else either. For 7 precursors, its temperatures of decomposition were a mean 219 K from the published ones (42% of the absolute temperature; +162 K with its sign), or 120 K (23%; +40 K) if their carbon can become graphite, against 85 K for guessing their median. Many of the published ones are only upper bounds, and one is disputed. On the old cases, which are no test of the changes, it grew the metal in 19 of the 24 that did (RPBE in 4, and rev-vdW-DF2 in 2 if every adsorbate crowds every other), and wrongly in 3 of the 11 that didn't. It was off by 78 K (16%; +58 K) in 18 lowest reported temperatures of growth, against 47 K for guessing, and by 267 K (50%; +255 K) in 8 of decomposition, or 126 K (24%; +37 K) with graphite, against 86 K. Temperatures outside 50 to 650 °C count as those ends, and without graphite 9 of the 15 precursors didn't decompose below 650 °C. Most of the processes that grew the metal burn the ligands of Ru, Rh or Ir, and none confirms the model's growth from a chloride, or of a silicide or an aluminide. The model also missed our pass mark on published processes for Co, Cu, Ni, Pt, W and four nitrides, with no silicide or aluminide among them. They were listed beforehand, but the model was then changed after runs on closely related cycles, and a few weren't calculated. In rev-vdW-DF2 it grew the metal in 13 of 15 that did (7 if every adsorbate crowds every other, and 4 in RPBE), though two of those were only a Cu precursor's own decomposition. The count stayed at 13 until more of nitrogen's steps were added, which made it 14, but that came after these results had been seen, so the gain is no test. It grew the metal in just 2 of 12 more that had been set aside as poorer tests. It grew a conducting nitride in 2 of 10 that did, and only from 450 °C. Of 28 that gave an oxide, another nitride or nothing, it wrongly grew the conductor in 11 (4 with that crowding), and nothing in 14. With O₂ or O₃ as the only co-reactant, all 12 processes of Co, Cu, Ni and W really gave oxides, but it gave the metal in 7. It was off by a mean 122 K (23% of the absolute temperature; +89 K with its sign) in 11 lowest reported temperatures of growth, most of all on the nitrides, against 79 K for guessing their median. In 11 temperatures of decomposition, many only bounds and none on Cu or Ni, it was off by 264 K (51%; +264 K), or 135 K (26%; +84 K) with graphite, against 66 K. Those figures count as 650 °C the 2 that didn't grow below that, and the 7 that didn't decompose (1 with graphite)."], "members": [{"member": "Mo((CH3)3CN)2(N(CH3)2)2", "note": "None up to 923 K in RPBE. Perhaps lower in rev-vdW-DF2. Any metal from the precursor by itself grows at this compound face's rates, though it would soon cover the face, so such growth may be false. The precursor's carbon has no sink in the model's main runs, so any that stays shuts the face, and limits the growth by assumption. A lack of deposition by the precursor alone, or a window's upper end, is therefore no sign that it's stable. In the other limit, if its carbon can also become graphite with no barrier, which may be too easy, the precursor alone first goes on depositing at 250 °C in rev-vdW-DF2. Only bare C atoms and chains become graphite, so any other fragments can jam the face, and delay that by over 100 K. Near or below the simulated amounts of N*, DFT's layers rebuild the face or react, so their saturation is unsure, and a real face may go on reacting.", "rev-vdW-DF2": 323.0, "r²SCAN+rVV10": 348.0, "optB88-vdW": 348.0}, {"member": "Mo(C6H6)2", "note": "None up to 923 K in RPBE. Perhaps lower in rev-vdW-DF2, r²SCAN+rVV10 and optB88-vdW. The precursor's carbon has no sink in the model's main runs, so any that stays shuts the face, and limits the growth by assumption. A lack of deposition by the precursor alone, or a window's upper end, is therefore no sign that it's stable. In the other limit, if its carbon can also become graphite with no barrier, which may be too easy, the precursor alone first goes on depositing at 300 °C in rev-vdW-DF2. Only bare C atoms and chains become graphite, so any other fragments can jam the face, and delay that by over 100 K.", "rev-vdW-DF2": 323.0, "r²SCAN+rVV10": 323.0, "optB88-vdW": 323.0}, {"member": "Mo(CO)6", "note": "None up to 923 K in rev-vdW-DF2, r²SCAN+rVV10, optB88-vdW and RPBE. Any metal from the precursor by itself grows at this compound face's rates, though it would soon cover the face, so such growth may be false. The precursor's carbon has no sink in the model's main runs, so any that stays shuts the face, and limits the growth by assumption. A lack of deposition by the precursor alone, or a window's upper end, is therefore no sign that it's stable. In the other limit, if its carbon can also become graphite with no barrier, which may be too easy, the precursor alone still stops up to 650 °C in rev-vdW-DF2. Other residues, or fragments that don't reach bare C, can still shut the face, so that is no sign of stability either."}, {"member": "Mo(N(CH3)2)4", "note": "None up to 923 K in RPBE. Perhaps lower in rev-vdW-DF2, r²SCAN+rVV10 and optB88-vdW. Any metal from the precursor by itself grows at this compound face's rates, though it would soon cover the face, so such growth may be false. The precursor's carbon has no sink in the model's main runs, so any that stays shuts the face, and limits the growth by assumption. A lack of deposition by the precursor alone, or a window's upper end, is therefore no sign that it's stable. In the other limit, if its carbon can also become graphite with no barrier, which may be too easy, the precursor alone first goes on depositing at 100 °C in rev-vdW-DF2. Only bare C atoms and chains become graphite, so any other fragments can jam the face, and delay that by over 100 K.", "rev-vdW-DF2": 323.0, "r²SCAN+rVV10": 323.0, "optB88-vdW": 323.0}, {"member": "MoH2Cp2", "note": "Perhaps lower in rev-vdW-DF2, r²SCAN+rVV10 and optB88-vdW. Any metal from the precursor by itself grows at this compound face's rates, though it would soon cover the face, so such growth may be false. The precursor's carbon has no sink in the model's main runs, so any that stays shuts the face, and limits the growth by assumption. A lack of deposition by the precursor alone, or a window's upper end, is therefore no sign that it's stable. In the other limit, if its carbon can also become graphite with no barrier, which may be too easy, the precursor alone first goes on depositing at 500 °C in rev-vdW-DF2. Only bare C atoms and chains become graphite, so any other fragments can jam the face, and delay that by over 100 K.", "rev-vdW-DF2": 323.0, "r²SCAN+rVV10": 323.0, "optB88-vdW": 323.0, "RPBE": 923.0}], "agreement": {"margin": 25.0, "all methods but RPBE": {"on_each_member's_sign": {"agree": 4, "disagree": 0}, "on_each_pair's_order": {"agree": 0, "disagree": 0, "too_close_to_tell": 6}}, "all methods": {"on_each_member's_sign": {"agree": 4, "disagree": 0}, "on_each_pair's_order": {"agree": 0, "disagree": 0, "too_close_to_tell": 6}}, "r²SCAN+rVV10 against rev-vdW-DF2": {"on_each_member's_sign": {"agree": 4, "disagree": 0}, "on_each_pair's_order": {"agree": 0, "disagree": 0, "too_close_to_tell": 6}, "mean_difference": 6.25, "mean_absolute_difference_as_percent_of_the_mean_size": 1.9, "mean_absolute_difference_in_changes_between_members_as_percent_of_their_mean_size": null}, "optB88-vdW against rev-vdW-DF2": {"on_each_member's_sign": {"agree": 4, "disagree": 0}, "on_each_pair's_order": {"agree": 0, "disagree": 0, "too_close_to_tell": 6}, "mean_difference": 6.25, "mean_absolute_difference_as_percent_of_the_mean_size": 1.9, "mean_absolute_difference_in_changes_between_members_as_percent_of_their_mean_size": null}}}, {"quantity": "the lowest temperature at which the precursor by itself goes on depositing if its carbon can also become graphite with no barrier, in K", "methods_and_checks": ["Our own mean-field simulations of thermal ALD on one face of the film, every 25 °C from 50 to 650 °C, with rate constants from plane-wave DFT: rev-vdW-DF2's structures and vibrations, and each functional's single points. Doses are 10 Pa of the precursor for 2 s and 100 Pa of each co-reactant for 10 s. optB88-vdW is close kin to rev-vdW-DF2, and RPBE has no dispersion, which can give a molecule a false barrier to landing. The model has only the film's own surface and buries free carbon only where a quantity says so, so it can miss the decomposition that ends a real window. It assumes that by-products never return, so that an uphill cycle can run, that a dose of Si or B limits itself, and that just one layer of a compound film can react in a cycle, and mixes freely. It also assumes that H and a co-reactant's own species don't crowd the precursor's, though in DFT's layers they do. Many windows rest on that, so a note gives rev-vdW-DF2's value with shared crowding where it differs. Each cycle has its own list of steps, whose choice can change a carbon-bearing precursor's growth hundreds of times, and decide whether there is any. A full layer can jam, since a step's products need their whole size in it, which can give a false lack of growth. Growth can be very sensitive to those sizes: making one residue 7% smaller cut one cycle's a hundredfold, and giving fragments that differ only in H their own sizes, in place of one, moved some onsets by over 200 K, in several functionals alike. Growth counts as the film's where it's near its composition, the precursor doesn't go on depositing with its residues, and no one foreign solid stays favoured, with over one atom a nm² of its foreign elements on the face, through all the doses (in unlimited growth, the precursor's) of the last cycle, or of most of the last ones where they swing. One usually is after some dose, so a real film may be impure. Growth doesn't count as self-limited where a longer dose of the precursor, or of a co-reactant with Al or Zn, was found to raise the deposit steeply, to several layers. All four functionals put every checked deposition from a halide, a carbonyl or RuO4 too far uphill, by about half of its enthalpy's mean size, so a lack of growth, or etching, may be false even where they agree. This model missed our pass mark against published processes (70% of each outcome right, and temperatures within 50 K, better than guessing their median and 75% in order). So did an earlier version, whose cases guided its changes. It ran at its own doses, on flat faces, and is fitted to no case, but wasn't built blind to any. Growth counted, self-limited or not, at any temperature that the paper tried, unless one foreign solid stayed favoured. The figures are rev-vdW-DF2's. Its new cases are too few for a pass. Of 6 processes that grew the metal, it grew it in 3, but all of those are just old cases with one more dose. In 6 that grew an oxide or a nitride, it grew no metal, but nothing else either. For 7 precursors, its temperatures of decomposition were a mean 219 K from the published ones (42% of the absolute temperature; +162 K with its sign), or 120 K (23%; +40 K) if their carbon can become graphite, against 85 K for guessing their median. Many of the published ones are only upper bounds, and one is disputed. On the old cases, which are no test of the changes, it grew the metal in 19 of the 24 that did (RPBE in 4, and rev-vdW-DF2 in 2 if every adsorbate crowds every other), and wrongly in 3 of the 11 that didn't. It was off by 78 K (16%; +58 K) in 18 lowest reported temperatures of growth, against 47 K for guessing, and by 267 K (50%; +255 K) in 8 of decomposition, or 126 K (24%; +37 K) with graphite, against 86 K. Temperatures outside 50 to 650 °C count as those ends, and without graphite 9 of the 15 precursors didn't decompose below 650 °C. Most of the processes that grew the metal burn the ligands of Ru, Rh or Ir, and none confirms the model's growth from a chloride, or of a silicide or an aluminide. The model also missed our pass mark on published processes for Co, Cu, Ni, Pt, W and four nitrides, with no silicide or aluminide among them. They were listed beforehand, but the model was then changed after runs on closely related cycles, and a few weren't calculated. In rev-vdW-DF2 it grew the metal in 13 of 15 that did (7 if every adsorbate crowds every other, and 4 in RPBE), though two of those were only a Cu precursor's own decomposition. The count stayed at 13 until more of nitrogen's steps were added, which made it 14, but that came after these results had been seen, so the gain is no test. It grew the metal in just 2 of 12 more that had been set aside as poorer tests. It grew a conducting nitride in 2 of 10 that did, and only from 450 °C. Of 28 that gave an oxide, another nitride or nothing, it wrongly grew the conductor in 11 (4 with that crowding), and nothing in 14. With O₂ or O₃ as the only co-reactant, all 12 processes of Co, Cu, Ni and W really gave oxides, but it gave the metal in 7. It was off by a mean 122 K (23% of the absolute temperature; +89 K with its sign) in 11 lowest reported temperatures of growth, most of all on the nitrides, against 79 K for guessing their median. In 11 temperatures of decomposition, many only bounds and none on Cu or Ni, it was off by 264 K (51%; +264 K), or 135 K (26%; +84 K) with graphite, against 66 K. Those figures count as 650 °C the 2 that didn't grow below that, and the 7 that didn't decompose (1 with graphite)."], "members": [{"member": "Mo((CH3)3CN)2(N(CH3)2)2", "note": "No temperature can be given in RPBE. Any metal from the precursor by itself grows at this compound face's rates, though it would soon cover the face, so such growth may be false. The precursor's carbon has no sink in the model's main runs, so any that stays shuts the face, and limits the growth by assumption. A lack of deposition by the precursor alone, or a window's upper end, is therefore no sign that it's stable. In the other limit, if its carbon can also become graphite with no barrier, which may be too easy, the precursor alone first goes on depositing at 250 °C in rev-vdW-DF2. Only bare C atoms and chains become graphite, so any other fragments can jam the face, and delay that by over 100 K. Near or below the simulated amounts of N*, DFT's layers rebuild the face or react, so their saturation is unsure, and a real face may go on reacting.", "rev-vdW-DF2": 523.0, "r²SCAN+rVV10": 623.0, "optB88-vdW": 573.0}, {"member": "Mo(C6H6)2", "note": "No temperature can be given in RPBE. The precursor's carbon has no sink in the model's main runs, so any that stays shuts the face, and limits the growth by assumption. A lack of deposition by the precursor alone, or a window's upper end, is therefore no sign that it's stable. In the other limit, if its carbon can also become graphite with no barrier, which may be too easy, the precursor alone first goes on depositing at 300 °C in rev-vdW-DF2. Only bare C atoms and chains become graphite, so any other fragments can jam the face, and delay that by over 100 K.", "rev-vdW-DF2": 573.0, "r²SCAN+rVV10": 598.0, "optB88-vdW": 598.0}, {"member": "Mo(CO)6", "note": "No temperature can be given in rev-vdW-DF2, r²SCAN+rVV10 and RPBE. Any metal from the precursor by itself grows at this compound face's rates, though it would soon cover the face, so such growth may be false. The precursor's carbon has no sink in the model's main runs, so any that stays shuts the face, and limits the growth by assumption. A lack of deposition by the precursor alone, or a window's upper end, is therefore no sign that it's stable. In the other limit, if its carbon can also become graphite with no barrier, which may be too easy, the precursor alone still stops up to 650 °C in rev-vdW-DF2. Other residues, or fragments that don't reach bare C, can still shut the face, so that is no sign of stability either.", "optB88-vdW": 873.0}, {"member": "Mo(N(CH3)2)4", "note": "No temperature can be given in RPBE. With shared crowding, 423 K. Any metal from the precursor by itself grows at this compound face's rates, though it would soon cover the face, so such growth may be false. The precursor's carbon has no sink in the model's main runs, so any that stays shuts the face, and limits the growth by assumption. A lack of deposition by the precursor alone, or a window's upper end, is therefore no sign that it's stable. In the other limit, if its carbon can also become graphite with no barrier, which may be too easy, the precursor alone first goes on depositing at 100 °C in rev-vdW-DF2. Only bare C atoms and chains become graphite, so any other fragments can jam the face, and delay that by over 100 K.", "rev-vdW-DF2": 373.0, "r²SCAN+rVV10": 448.0, "optB88-vdW": 373.0}, {"member": "MoH2Cp2", "note": "Any metal from the precursor by itself grows at this compound face's rates, though it would soon cover the face, so such growth may be false. The precursor's carbon has no sink in the model's main runs, so any that stays shuts the face, and limits the growth by assumption. A lack of deposition by the precursor alone, or a window's upper end, is therefore no sign that it's stable. In the other limit, if its carbon can also become graphite with no barrier, which may be too easy, the precursor alone first goes on depositing at 500 °C in rev-vdW-DF2. Only bare C atoms and chains become graphite, so any other fragments can jam the face, and delay that by over 100 K.", "rev-vdW-DF2": 773.0, "r²SCAN+rVV10": 848.0, "optB88-vdW": 748.0, "RPBE": 923.0}], "agreement": {"margin": 25.0, "all methods but RPBE": {"on_each_member's_sign": {"agree": 4, "disagree": 0}, "on_each_pair's_order": {"agree": 5, "disagree": 0, "too_close_to_tell": 1}}, "all methods": {"on_each_member's_sign": {"agree": 4, "disagree": 0}, "on_each_pair's_order": {"agree": 5, "disagree": 0, "too_close_to_tell": 1}}, "rev-vdW-DF2 against optB88-vdW": {"on_each_member's_sign": {"agree": 4, "disagree": 0}, "on_each_pair's_order": {"agree": 5, "disagree": 0, "too_close_to_tell": 1}, "mean_difference": -12.5, "mean_absolute_difference_as_percent_of_the_mean_size": 4.4, "mean_absolute_difference_in_changes_between_members_as_percent_of_their_mean_size": 21.7}, "r²SCAN+rVV10 against optB88-vdW": {"on_each_member's_sign": {"agree": 4, "disagree": 0}, "on_each_pair's_order": {"agree": 5, "disagree": 0, "too_close_to_tell": 1}, "mean_difference": 56.2, "mean_absolute_difference_as_percent_of_the_mean_size": 9.8, "mean_absolute_difference_in_changes_between_members_as_percent_of_their_mean_size": 28.3}}}, {"quantity": "the width of the film's window of self-limited growth up to 400 °C, in K (25 for each temperature in it)", "methods_and_checks": ["Our own mean-field simulations of thermal ALD on one face of the film, every 25 °C from 50 to 650 °C, with rate constants from plane-wave DFT: rev-vdW-DF2's structures and vibrations, and each functional's single points. Doses are 10 Pa of the precursor for 2 s and 100 Pa of each co-reactant for 10 s. optB88-vdW is close kin to rev-vdW-DF2, and RPBE has no dispersion, which can give a molecule a false barrier to landing. The model has only the film's own surface and buries free carbon only where a quantity says so, so it can miss the decomposition that ends a real window. It assumes that by-products never return, so that an uphill cycle can run, that a dose of Si or B limits itself, and that just one layer of a compound film can react in a cycle, and mixes freely. It also assumes that H and a co-reactant's own species don't crowd the precursor's, though in DFT's layers they do. Many windows rest on that, so a note gives rev-vdW-DF2's value with shared crowding where it differs. Each cycle has its own list of steps, whose choice can change a carbon-bearing precursor's growth hundreds of times, and decide whether there is any. A full layer can jam, since a step's products need their whole size in it, which can give a false lack of growth. Growth can be very sensitive to those sizes: making one residue 7% smaller cut one cycle's a hundredfold, and giving fragments that differ only in H their own sizes, in place of one, moved some onsets by over 200 K, in several functionals alike. Growth counts as the film's where it's near its composition, the precursor doesn't go on depositing with its residues, and no one foreign solid stays favoured, with over one atom a nm² of its foreign elements on the face, through all the doses (in unlimited growth, the precursor's) of the last cycle, or of most of the last ones where they swing. One usually is after some dose, so a real film may be impure. Growth doesn't count as self-limited where a longer dose of the precursor, or of a co-reactant with Al or Zn, was found to raise the deposit steeply, to several layers. All four functionals put every checked deposition from a halide, a carbonyl or RuO4 too far uphill, by about half of its enthalpy's mean size, so a lack of growth, or etching, may be false even where they agree. This model missed our pass mark against published processes (70% of each outcome right, and temperatures within 50 K, better than guessing their median and 75% in order). So did an earlier version, whose cases guided its changes. It ran at its own doses, on flat faces, and is fitted to no case, but wasn't built blind to any. Growth counted, self-limited or not, at any temperature that the paper tried, unless one foreign solid stayed favoured. The figures are rev-vdW-DF2's. Its new cases are too few for a pass. Of 6 processes that grew the metal, it grew it in 3, but all of those are just old cases with one more dose. In 6 that grew an oxide or a nitride, it grew no metal, but nothing else either. For 7 precursors, its temperatures of decomposition were a mean 219 K from the published ones (42% of the absolute temperature; +162 K with its sign), or 120 K (23%; +40 K) if their carbon can become graphite, against 85 K for guessing their median. Many of the published ones are only upper bounds, and one is disputed. On the old cases, which are no test of the changes, it grew the metal in 19 of the 24 that did (RPBE in 4, and rev-vdW-DF2 in 2 if every adsorbate crowds every other), and wrongly in 3 of the 11 that didn't. It was off by 78 K (16%; +58 K) in 18 lowest reported temperatures of growth, against 47 K for guessing, and by 267 K (50%; +255 K) in 8 of decomposition, or 126 K (24%; +37 K) with graphite, against 86 K. Temperatures outside 50 to 650 °C count as those ends, and without graphite 9 of the 15 precursors didn't decompose below 650 °C. Most of the processes that grew the metal burn the ligands of Ru, Rh or Ir, and none confirms the model's growth from a chloride, or of a silicide or an aluminide. The model also missed our pass mark on published processes for Co, Cu, Ni, Pt, W and four nitrides, with no silicide or aluminide among them. They were listed beforehand, but the model was then changed after runs on closely related cycles, and a few weren't calculated. In rev-vdW-DF2 it grew the metal in 13 of 15 that did (7 if every adsorbate crowds every other, and 4 in RPBE), though two of those were only a Cu precursor's own decomposition. The count stayed at 13 until more of nitrogen's steps were added, which made it 14, but that came after these results had been seen, so the gain is no test. It grew the metal in just 2 of 12 more that had been set aside as poorer tests. It grew a conducting nitride in 2 of 10 that did, and only from 450 °C. Of 28 that gave an oxide, another nitride or nothing, it wrongly grew the conductor in 11 (4 with that crowding), and nothing in 14. With O₂ or O₃ as the only co-reactant, all 12 processes of Co, Cu, Ni and W really gave oxides, but it gave the metal in 7. It was off by a mean 122 K (23% of the absolute temperature; +89 K with its sign) in 11 lowest reported temperatures of growth, most of all on the nitrides, against 79 K for guessing their median. In 11 temperatures of decomposition, many only bounds and none on Cu or Ni, it was off by 264 K (51%; +264 K), or 135 K (26%; +84 K) with graphite, against 66 K. Those figures count as 650 °C the 2 that didn't grow below that, and the 7 that didn't decompose (1 with graphite)."], "members": [{"member": "Mo((CH3)3CN)2(N(CH3)2)2", "note": "Any metal from the precursor by itself grows at this compound face's rates, though it would soon cover the face, so such growth may be false. The precursor's carbon has no sink in the model's main runs, so any that stays shuts the face, and limits the growth by assumption. A lack of deposition by the precursor alone, or a window's upper end, is therefore no sign that it's stable. In the other limit, if its carbon can also become graphite with no barrier, which may be too easy, the precursor alone first goes on depositing at 250 °C in rev-vdW-DF2. Only bare C atoms and chains become graphite, so any other fragments can jam the face, and delay that by over 100 K. Near or below the simulated amounts of N*, DFT's layers rebuild the face or react, so their saturation is unsure, and a real face may go on reacting.", "rev-vdW-DF2": 0.0, "r²SCAN+rVV10": 0.0, "optB88-vdW": 0.0, "RPBE": 0.0}, {"member": "Mo(C6H6)2", "note": "The precursor's carbon has no sink in the model's main runs, so any that stays shuts the face, and limits the growth by assumption. A lack of deposition by the precursor alone, or a window's upper end, is therefore no sign that it's stable. In the other limit, if its carbon can also become graphite with no barrier, which may be too easy, the precursor alone first goes on depositing at 300 °C in rev-vdW-DF2. Only bare C atoms and chains become graphite, so any other fragments can jam the face, and delay that by over 100 K. ", "rev-vdW-DF2": 0.0, "r²SCAN+rVV10": 0.0, "optB88-vdW": 0.0, "RPBE": 0.0}, {"member": "Mo(CO)6", "note": "Any metal from the precursor by itself grows at this compound face's rates, though it would soon cover the face, so such growth may be false. The precursor's carbon has no sink in the model's main runs, so any that stays shuts the face, and limits the growth by assumption. A lack of deposition by the precursor alone, or a window's upper end, is therefore no sign that it's stable. In the other limit, if its carbon can also become graphite with no barrier, which may be too easy, the precursor alone still stops up to 650 °C in rev-vdW-DF2. Other residues, or fragments that don't reach bare C, can still shut the face, so that is no sign of stability either.", "rev-vdW-DF2": 0.0, "r²SCAN+rVV10": 0.0, "optB88-vdW": 0.0, "RPBE": 0.0}, {"member": "Mo(N(CH3)2)4", "note": "Any metal from the precursor by itself grows at this compound face's rates, though it would soon cover the face, so such growth may be false. The precursor's carbon has no sink in the model's main runs, so any that stays shuts the face, and limits the growth by assumption. A lack of deposition by the precursor alone, or a window's upper end, is therefore no sign that it's stable. In the other limit, if its carbon can also become graphite with no barrier, which may be too easy, the precursor alone first goes on depositing at 100 °C in rev-vdW-DF2. Only bare C atoms and chains become graphite, so any other fragments can jam the face, and delay that by over 100 K. ", "rev-vdW-DF2": 0.0, "r²SCAN+rVV10": 0.0, "optB88-vdW": 0.0, "RPBE": 0.0}, {"member": "Mo(PF3)6", "rev-vdW-DF2": 0.0, "r²SCAN+rVV10": 0.0, "optB88-vdW": 0.0, "RPBE": 0.0}, {"member": "MoBr4", "note": "Any metal from the precursor by itself grows at this compound face's rates, though it would soon cover the face, so such growth may be false. MoBr3 leaves as fast as its vapour pressure in the model allows at 400 °C in r²SCAN+rVV10. That rate is an upper bound, and the pressure can be several powers of ten off, so any etching, onset or end of growth there is unsure. In rev-vdW-DF2 at 225 to 400 °C a dose converts or removes nearly all of the main solid in the one layer within reach, so with a deeper reach it might go on.", "rev-vdW-DF2": 0.0, "r²SCAN+rVV10": 0.0, "optB88-vdW": 0.0, "RPBE": 0.0}, {"member": "MoCl4", "note": "In rev-vdW-DF2 at 175 to 400 °C a dose converts or removes nearly all of the main solid in the one layer within reach, so with a deeper reach it might go on.", "rev-vdW-DF2": 0.0, "r²SCAN+rVV10": 0.0, "optB88-vdW": 0.0, "RPBE": 0.0}, {"member": "MoCl5", "note": "MoCl4 leaves as fast as its vapour pressure in the model allows at 75 °C in optB88-vdW. That rate is an upper bound, and the pressure can be several powers of ten off, so any etching, onset or end of growth there is unsure. At 150 °C in RPBE the cycles don't settle, but swing, and their mean is given. Such swings need the model's uniform layer, and may not be real. Up to 400 °C the film is etched as MoCl4 in only some functionals (400 °C in rev-vdW-DF2; 400 °C in optB88-vdW; 150 to 400 °C in RPBE), so that may be their error. In rev-vdW-DF2 at 50 to 400 °C a dose converts or removes nearly all of the main solid in the one layer within reach, so with a deeper reach it might go on.", "rev-vdW-DF2": 0.0, "r²SCAN+rVV10": 0.0, "optB88-vdW": 0.0, "RPBE": 0.0}, {"member": "MoF5", "note": "MoF4 leaves as fast as its vapour pressure in the model allows at 100 °C in rev-vdW-DF2; 200 to 250 °C in r²SCAN+rVV10; 150 to 200 °C in optB88-vdW. That rate is an upper bound, and the pressure can be several powers of ten off, so any etching, onset or end of growth there is unsure. In rev-vdW-DF2 at 175 to 400 °C a dose converts or removes nearly all of the main solid in the one layer within reach, so with a deeper reach it might go on. Near or below the simulated amounts of F*, DFT's layers rebuild the face or react, so their saturation is unsure, and a real face may go on reacting.", "rev-vdW-DF2": 0.0, "r²SCAN+rVV10": 0.0, "optB88-vdW": 0.0, "RPBE": 0.0}, {"member": "MoF6", "note": "MoF4 leaves as fast as its vapour pressure in the model allows at 225 °C in r²SCAN+rVV10. That rate is an upper bound, and the pressure can be several powers of ten off, so any etching, onset or end of growth there is unsure. In rev-vdW-DF2 at 175 to 400 °C a dose converts or removes nearly all of the main solid in the one layer within reach, so with a deeper reach it might go on. Near or below the simulated amounts of F*, DFT's layers rebuild the face or react, so their saturation is unsure, and a real face may go on reacting.", "rev-vdW-DF2": 0.0, "r²SCAN+rVV10": 0.0, "optB88-vdW": 0.0, "RPBE": 0.0}, {"member": "MoH2Cp2", "note": "Any metal from the precursor by itself grows at this compound face's rates, though it would soon cover the face, so such growth may be false. The precursor's carbon has no sink in the model's main runs, so any that stays shuts the face, and limits the growth by assumption. A lack of deposition by the precursor alone, or a window's upper end, is therefore no sign that it's stable. In the other limit, if its carbon can also become graphite with no barrier, which may be too easy, the precursor alone first goes on depositing at 500 °C in rev-vdW-DF2. Only bare C atoms and chains become graphite, so any other fragments can jam the face, and delay that by over 100 K.", "rev-vdW-DF2": 0.0, "r²SCAN+rVV10": 0.0, "optB88-vdW": 0.0, "RPBE": 0.0}, {"member": "MoI4", "note": "Any metal from the precursor by itself grows at this compound face's rates, though it would soon cover the face, so such growth may be false. MoI3 leaves as fast as its vapour pressure in the model allows at 425 to 450 °C in r²SCAN+rVV10. That rate is an upper bound, and the pressure can be several powers of ten off, so any etching, onset or end of growth there is unsure. In rev-vdW-DF2 MoI4's dose is over 10,000 times its vapour pressure at 50 to 75 °C, so it would probably just condense there. The model doesn't let it, so any growth there may be false. In rev-vdW-DF2 at 150 to 275 °C a dose converts or removes nearly all of the main solid in the one layer within reach, so with a deeper reach it might go on.", "rev-vdW-DF2": 0.0, "r²SCAN+rVV10": 0.0, "optB88-vdW": 0.0, "RPBE": 0.0}, {"member": "MoO2Br2", "note": "SiO leaves as fast as its vapour pressure in the model allows at 550 to 650 °C in rev-vdW-DF2; 550 to 650 °C in optB88-vdW; 425 to 550 °C in RPBE. That rate is an upper bound, and the pressure can be several powers of ten off, so any etching, onset or end of growth there is unsure. Near or below the simulated amounts of O*, DFT's layers rebuild the face or react, so their saturation is unsure, and a real face may go on reacting.", "rev-vdW-DF2": 0.0, "r²SCAN+rVV10": 0.0, "optB88-vdW": 0.0, "RPBE": 0.0}, {"member": "MoO2Cl2", "note": "SiO leaves as fast as its vapour pressure in the model allows at 550 to 650 °C in rev-vdW-DF2; 550 to 650 °C in optB88-vdW; 425 to 550 °C in RPBE. That rate is an upper bound, and the pressure can be several powers of ten off, so any etching, onset or end of growth there is unsure. Near or below the simulated amounts of O*, DFT's layers rebuild the face or react, so their saturation is unsure, and a real face may go on reacting.", "rev-vdW-DF2": 0.0, "r²SCAN+rVV10": 0.0, "optB88-vdW": 0.0, "RPBE": 0.0}, {"member": "MoOCl4", "note": "MoOCl3 or SiO leaves as fast as its vapour pressure in the model allows at 550 to 650 °C in rev-vdW-DF2; 50 and 550 to 650 °C in optB88-vdW; 425 to 500 °C in RPBE. That rate is an upper bound, and the pressure can be several powers of ten off, so any etching, onset or end of growth there is unsure. At 150 to 200 °C in RPBE the cycles don't settle, but swing, and their mean is given. Such swings need the model's uniform layer, and may not be real. Up to 400 °C the film is etched as MoOCl3 in only some functionals (125 to 400 °C in RPBE), so that may be their error. In rev-vdW-DF2 at 50 to 125 and 200 to 400 °C a dose converts or removes nearly all of the main solid in the one layer within reach, so with a deeper reach it might go on. Near or below the simulated amounts of O*, DFT's layers rebuild the face or react, so their saturation is unsure, and a real face may go on reacting.", "rev-vdW-DF2": 0.0, "r²SCAN+rVV10": 0.0, "optB88-vdW": 0.0, "RPBE": 0.0}], "agreement": {"margin": 25.0, "all methods but RPBE": {"on_each_member's_sign": {"agree": 0, "disagree": 0, "too_close_to_tell": 15}, "on_each_pair's_order": {"agree": 0, "disagree": 0, "too_close_to_tell": 105}}, "all methods": {"on_each_member's_sign": {"agree": 0, "disagree": 0, "too_close_to_tell": 15}, "on_each_pair's_order": {"agree": 0, "disagree": 0, "too_close_to_tell": 105}}, "r²SCAN+rVV10 against rev-vdW-DF2": {"on_each_member's_sign": {"agree": 0, "disagree": 0, "too_close_to_tell": 15}, "on_each_pair's_order": {"agree": 0, "disagree": 0, "too_close_to_tell": 105}, "mean_difference": 0.0, "mean_absolute_difference_as_percent_of_the_mean_size": null, "mean_absolute_difference_in_changes_between_members_as_percent_of_their_mean_size": null}, "optB88-vdW against rev-vdW-DF2": {"on_each_member's_sign": {"agree": 0, "disagree": 0, "too_close_to_tell": 15}, "on_each_pair's_order": {"agree": 0, "disagree": 0, "too_close_to_tell": 105}, "mean_difference": 0.0, "mean_absolute_difference_as_percent_of_the_mean_size": null, "mean_absolute_difference_in_changes_between_members_as_percent_of_their_mean_size": null}, "RPBE against rev-vdW-DF2": {"on_each_member's_sign": {"agree": 0, "disagree": 0, "too_close_to_tell": 15}, "on_each_pair's_order": {"agree": 0, "disagree": 0, "too_close_to_tell": 105}, "mean_difference": 0.0, "mean_absolute_difference_as_percent_of_the_mean_size": null, "mean_absolute_difference_in_changes_between_members_as_percent_of_their_mean_size": null}}}]}